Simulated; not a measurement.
{"material": "Fm-3m VN(100) on Cmcm AgCuS(010)", "family": "metals on semiconductors and insulators", "design": {"substrate": "AgCuS", "film": "VN", "fit": 1}, "method": "One abrupt interface between two stoichiometric slabs in vacuum, at 0 K, with the film strained to the substrate. Indices are on the axes of each space group's standard setting. Each crystal was relaxed beforehand in r²SCAN+rVV10 in VASP. The learned potential PET-MAD ranked its faces and endings, and with D3 chose the arrangement, and but for magnetic metals and some other magnets set the film's thinning and inner displacements and each slab's far face, which DFT holds as they are. r²SCAN+rVV10 in our DFT code (PAW, 480 eV, dipole correction) relaxed up to 6 Å on each side of the interface, and the same atoms of each slab alone, for up to three pairs of endings. The values are those of the pair with the highest work of separation less the cost of its two cuts, which is the potential's less what the bare slabs gain in DFT. Band edges are those of the unstrained bulk crystals in HSE06, plus any spin–orbit shift from r²SCAN in VASP, lined up by the atoms' potentials in each slab's middle, and followed to the interface along any field there.", "check_against_measurements": {"summary": "The barriers were compared with published measurements on 249 pairs, whatever face was measured and with a pair's two barriers related by its measured gap, and were 0.45 eV off for electrons and 0.53 for holes (root mean square), with the largest misses on wide gaps. Their differences between two substrates under one metal beat predicting none, though for electrons only narrowly without the gaps of over 5 eV, but those between two metals on one substrate didn't: they were 0.44 eV off against 0.38, though 70% of those measured at 0.2 eV or more had the right sign. The works were compared with those of 62 pairs, mostly from liquid drops on ceramics or glass and then raised by 28% (the median by which the solid metals' calculated surface energies exceed their liquids' measured surface tensions), and were 0.76 J/m² too high on average, most of all on nitrides, SiC and diamond, and their differences were worse than predicting none (1.04 against 0.54 J/m²). The dipole is unchecked. Where two metals' barriers were calculated to differ by 0.65 eV or more, the measured difference was typically a third of that, so a ranking of metals is the calculation's, and may not hold in real contacts. The 25 electron barriers that were calculated at 0.6 eV or less, with 1.5 eV or more for holes, were 0.5 eV too low on average. About a fifth of the library was added after this comparison: most of its magnets, ordered alloys and semimetals, every crystal of over 24 atoms, and those with Pr, Nd or a noble gas. Eleven electron barriers with those metals, seven of them Cr's, were then 0.77 eV off, or 0.43 without Cr on BN, which was 2.2 eV too low. Three more were stopped unfinished.", "properties": {"electron barrier": {"bar": "missed, with an error in a change of substrate of 0.63 eV, against a bar of 0.40 and 1.31 for predicting no change", "least_change_taken_as_resolved": "0.65 eV"}, "hole barrier": {"bar": "missed, with an error in a change of substrate of 0.80 eV, against a bar of 0.40 and 1.71 for predicting no change", "least_change_taken_as_resolved": "0.8 eV"}}, "failed": {"a barrier's change between two metals on one substrate": "an error of 0.44 eV, against a bar of 0.40 and 0.38 for predicting no change", "work of separation": "an error in a change of 1.04 J/m², against a bar of 0.45 and 0.54 for predicting no change"}}, "known_limit": "Against measurements of liquid metals on crystals with a gap, this method's works of separation did worse than predicting no change. They are those of ideal, clean faces, and can be many times the measured ones, above all on diamond, SiC and nitrides.", "warnings": ["VN is taken to have no magnetic order, and so has no spin here, whether or not r²SCAN would give it a moment.", "Nothing tests how far the two crystals would react in time, or whether this interface could be grown. Other faces, endings or oxygen contents can give very different values."], "caution": "Some of these results are doubtful; see the notes after them.", "substrate": {"formula": "AgCuS", "space_group": "Cmcm", "lattice_lengths_A": [3.934, 6.718, 8.112], "face": "(010)", "cells_in_the_ending": 1, "outer_planes_before_relaxing": "S, Ag₂Cu at 1.3 Å, Cu at 1.6 Å, S at 2.7 Å", "on_the_relaxed_bare_face": "each element's outermost atom lies at a depth of 0.0 Å for S, 1.0 Å for Cu and 1.1 Å for Ag", "hse06_gap_eV": 1.13, "r2scan_rvv10_gap_without_spin_orbit_coupling_eV": 0.47, "spin_orbit_coupling_included": true, "bare_ionisation_energy_eV": 5.98, "bare_electron_affinity_eV": 4.85}, "film": {"formula": "VN", "space_group": "Fm-3m", "lattice_lengths_A": [4.099, 4.099, 4.099], "face": "(100)", "cells_in_the_ending": 1, "outer_planes_before_relaxing": "VN, VN at 2.0 Å", "on_the_relaxed_bare_face": "each element's outermost atom lies at a depth of 0.0 Å for N and 0.3 Å for V", "note": "The lattice lengths are the unstrained crystal's, and the bare levels the strained film's.", "bare_work_function_eV": 3.82}, "fit": "4 cells of VN(100) on 1 of AgCuS(010), with [001] along [100], in 31.9 Å² and 90 atoms; the film is strained by −1.1% and −4.0% in the plane and +1.7% along its normal", "values": {"electron_barrier_eV": 0.28, "hole_barrier_eV": 0.85, "work_of_separation_J_per_m2": 0.75, "shortest_distance_across_A": 2.45, "interface_dipole_eV": -1.32}, "standard_errors": {}, "definitions": {"electron_barrier_eV": "The substrate's conduction edge less the Fermi level.", "hole_barrier_eV": "The Fermi level less the substrate's valence edge.", "work_of_separation_J_per_m2": "The energy to part the interface into two relaxed slabs, with the film still strained.", "shortest_distance_across_A": "The shortest distance between an atom of the substrate and one of the film.", "interface_dipole_eV": "How far joining raises the film's levels against the substrate's, from where a common vacuum level puts them."}, "search": ["the learned potential PET-MAD, with D3's dispersion, relaxed 32 placings, and has a work of separation of 1.00 J/m² for this one", "AgCuS ends, before relaxing and in one cell of its face, in S, Ag₂Cu at 1.3 Å, Cu at 1.6 Å, S at 2.7 Å", "VN ends, before relaxing and in one cell of its face, in VN, VN at 2.0 Å"], "other_endings": [], "bonding": "shortest distance across 2.45 Å (V–S, the film's atom first); contacts within 1.17 times their covalent radii and 0.7 Å of both atoms' shortest: V–S 3.1 per nm² at 2.45 Å, N–Ag 3.1 per nm² at 2.49 Å, V–Ag 3.1 per nm² at 3.03 Å", "structure": {"cell_A": [[3.934, 0.0, 0.0], [0.0, 8.112, 0.0], [0.0, 0.0, 50.4]], "symbols": "S Cu Ag Ag Cu S S Cu Ag Ag Cu S S Cu Ag Ag Cu S S Cu Ag Ag Cu S S Cu Ag Ag Cu S S Cu Ag Ag Cu S S Cu Ag Ag Cu S V N V N V N V N V N V N V N V N V N V N V N V N V N V N V N V N V N V N V N V N V N V N V N V N", "substrate_atoms": 42, "positions_from_the_learned_potential_A": [[0.01, 6.08, 7.49], [1.98, 6.08, 8.55], [0.01, 4.11, 8.91], [0.01, 8.04, 8.92], [1.97, 2.01, 9.44], [0.0, 2.03, 10.2], [1.97, 6.08, 10.9], [0.01, 6.08, 11.97], [1.97, 4.08, 12.3], [1.97, 8.08, 12.31], [3.93, 2.02, 12.52], [1.97, 2.03, 13.62], [3.93, 6.08, 14.25], [1.97, 6.08, 15.34], [0.0, 4.06, 15.61], [0.0, 0.0, 15.61], [1.97, 2.03, 15.89], [0.0, 2.03, 16.97], [1.97, 6.08, 17.61], [0.0, 6.08, 18.7], [1.97, 4.06, 18.97], [1.97, 0.0, 18.97], [0.0, 2.03, 19.25], [1.97, 2.03, 20.33], [0.0, 6.08, 20.97], [1.97, 6.08, 22.06], [0.0, 4.06, 22.33], [0.0, 0.0, 22.33], [1.97, 2.03, 22.61], [0.0, 2.03, 23.69], [1.97, 6.08, 24.33], [0.0, 6.3, 25.43], [1.97, 4.25, 25.94], [1.96, 0.3, 25.11], [3.93, 2.15, 25.96], [1.97, 2.05, 27.01], [3.88, 6.82, 27.71], [1.91, 7.91, 27.82], [3.87, 4.86, 29.02], [3.89, 0.05, 29.87], [1.94, 2.05, 29.26], [3.9, 2.72, 30.04], [1.93, 6.7, 42.63], [1.93, 4.68, 42.91], [3.9, 6.7, 40.83], [1.93, 6.7, 40.67], [1.93, 6.7, 38.62], [3.89, 6.7, 38.62], [3.91, 6.56, 36.68], [1.94, 6.75, 36.5], [1.94, 6.78, 34.35], [3.9, 6.63, 34.51], [3.9, 6.7, 32.54], [1.93, 6.65, 32.26], [1.93, 2.65, 42.63], [1.93, 0.62, 42.91], [3.9, 2.64, 40.83], [1.93, 2.64, 40.67], [1.93, 2.64, 38.62], [3.89, 2.64, 38.62], [3.9, 2.5, 36.66], [1.93, 2.69, 36.53], [1.94, 2.71, 34.35], [3.9, 2.56, 34.51], [3.9, 2.75, 32.43], [1.94, 2.63, 32.39], [3.89, 0.62, 42.63], [3.9, 6.71, 42.91], [1.93, 0.61, 40.83], [3.9, 0.61, 40.67], [3.89, 0.62, 38.62], [1.93, 0.62, 38.62], [1.93, 0.71, 36.67], [3.9, 0.53, 36.5], [3.9, 0.51, 34.33], [1.93, 0.65, 34.5], [1.94, 0.48, 32.5], [3.9, 0.6, 32.29], [3.89, 4.68, 42.63], [3.9, 2.65, 42.91], [1.93, 4.67, 40.83], [3.9, 4.67, 40.67], [3.89, 4.67, 38.62], [1.93, 4.67, 38.62], [1.93, 4.78, 36.68], [3.9, 4.59, 36.51], [3.9, 4.53, 34.36], [1.93, 4.7, 34.51], [1.94, 4.67, 32.55], [3.9, 4.7, 32.33]], "relaxed_positions_A": [[0.01, 6.08, 7.49], [1.98, 6.08, 8.55], [0.01, 4.11, 8.91], [0.01, 8.04, 8.92], [1.97, 2.01, 9.44], [0.0, 2.03, 10.2], [1.97, 6.08, 10.9], [0.01, 6.08, 11.97], [1.97, 4.08, 12.3], [1.97, 8.08, 12.31], [3.93, 2.02, 12.52], [1.97, 2.03, 13.62], [3.93, 6.08, 14.25], [1.97, 6.08, 15.34], [0.0, 4.06, 15.61], [0.0, 0.0, 15.61], [1.97, 2.03, 15.89], [0.0, 2.03, 16.97], [1.97, 6.08, 17.61], [0.0, 6.08, 18.7], [1.97, 4.06, 18.97], [1.97, 0.0, 18.97], [0.0, 2.03, 19.25], [1.97, 2.03, 20.33], [0.0, 6.08, 20.97], [1.97, 6.08, 22.06], [0.0, 4.06, 22.33], [0.0, 0.0, 22.33], [1.97, 2.03, 22.61], [0.0, 2.03, 23.69], [1.97, 6.08, 24.33], [0.0, 6.32, 25.43], [1.96, 4.35, 26.14], [1.96, 0.29, 25.1], [3.93, 2.21, 25.97], [1.96, 2.02, 26.96], [3.91, 6.83, 27.69], [1.95, 7.86, 27.91], [3.92, 4.67, 28.64], [3.92, 0.09, 29.89], [1.96, 2.09, 29.24], [3.93, 2.71, 29.99], [1.96, 6.8, 42.63], [1.96, 4.77, 42.91], [3.93, 6.79, 40.83], [1.96, 6.79, 40.68], [1.96, 6.79, 38.62], [3.93, 6.79, 38.62], [3.93, 6.63, 36.68], [1.96, 6.81, 36.49], [1.96, 6.87, 34.34], [3.93, 6.7, 34.45], [3.93, 6.69, 32.51], [1.96, 6.72, 32.14], [1.96, 2.74, 42.63], [1.96, 0.71, 42.91], [3.93, 2.73, 40.83], [1.96, 2.73, 40.68], [1.96, 2.74, 38.62], [3.93, 2.74, 38.62], [3.93, 2.58, 36.68], [1.96, 2.75, 36.54], [1.96, 2.8, 34.36], [3.93, 2.64, 34.52], [3.93, 2.82, 32.44], [1.96, 2.69, 32.39], [3.92, 0.71, 42.63], [3.93, 6.8, 42.91], [1.96, 0.7, 40.83], [3.93, 0.7, 40.68], [3.93, 0.71, 38.62], [1.96, 0.71, 38.62], [1.96, 0.75, 36.67], [3.93, 0.6, 36.5], [3.93, 0.62, 34.39], [1.96, 0.75, 34.5], [1.96, 0.52, 32.53], [3.93, 0.66, 32.31], [3.92, 4.77, 42.63], [3.93, 2.74, 42.91], [1.96, 4.76, 40.83], [3.93, 4.76, 40.68], [3.93, 4.76, 38.62], [1.96, 4.76, 38.62], [1.96, 4.82, 36.65], [3.93, 4.66, 36.49], [3.93, 4.61, 34.34], [1.96, 4.81, 34.47], [1.96, 4.78, 32.54], [3.93, 4.76, 32.23]], "largest_force_eV_per_A": 0.074}, "notes_on_the_results": {"warnings": ["The joined cell has rearranged, moving an atom of Cu in AgCuS by 2.0 Å, and another search could end elsewhere.", "Alone, the slab of AgCuS has rearranged, moving an atom of Cu by 2.1 Å, much as in the joined cell. Its bare levels are that slab's, and the work is measured against it."]}, "run_times": ["structure search with the learned potential PET-MAD and D3 (90 atoms): 238 s on 16 vCPUs (AMD EPYC).", "r²SCAN+rVV10 potentials and edges of a bulk crystal in our DFT code (6 atoms): 9 s on 16 vCPUs (AMD EPYC).", "HSE06 band edges of a bulk crystal in our DFT code (6 atoms): 13 s on 16 vCPUs (AMD EPYC).", "r²SCAN+rVV10 relaxation of a slab in our DFT code, 3 runs (42 to 90 atoms): 45 to 507 s each on 16 vCPUs (AMD EPYC).", "r²SCAN+rVV10 single point of a slab in our DFT code, 3 runs (42 to 90 atoms): 29 to 239 s each on 16 vCPUs (AMD EPYC, Intel Xeon)."]}